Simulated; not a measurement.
{"material": "P2₁3 PtAl(110) on F-43m ZnTe(110)", "family": "metals on semiconductors and insulators", "design": {"substrate": "ZnTe", "film": "PtAl", "fit": 1}, "method": "One abrupt interface between two stoichiometric slabs in vacuum, at 0 K, with the film strained to the substrate. Indices are on the axes of each space group's standard setting. Each crystal was relaxed beforehand in r²SCAN+rVV10 in VASP. The learned potential PET-MAD ranked its faces and endings, and with D3 chose the arrangement, and but for magnetic metals and some other magnets set the film's thinning and inner displacements and each slab's far face, which DFT holds as they are. r²SCAN+rVV10 in our DFT code (PAW, 480 eV, dipole correction) relaxed up to 6 Å on each side of the interface, and the same atoms of each slab alone, for up to three pairs of endings. The values are those of the pair with the highest work of separation less the cost of its two cuts, which is the potential's less what the bare slabs gain in DFT. Band edges are those of the unstrained bulk crystals in HSE06, plus any spin–orbit shift from r²SCAN in VASP, lined up by the atoms' potentials in each slab's middle, and followed to the interface along any field there.", "check_against_measurements": {"summary": "The barriers were compared with published measurements on 249 pairs, whatever face was measured and with a pair's two barriers related by its measured gap, and were 0.45 eV off for electrons and 0.53 for holes (root mean square), with the largest misses on wide gaps. Their differences between two substrates under one metal beat predicting none, though for electrons only narrowly without the gaps of over 5 eV, but those between two metals on one substrate didn't: they were 0.44 eV off against 0.38, though 70% of those measured at 0.2 eV or more had the right sign. The works were compared with those of 62 pairs, mostly from liquid drops on ceramics or glass and then raised by 28% (the median by which the solid metals' calculated surface energies exceed their liquids' measured surface tensions), and were 0.76 J/m² too high on average, most of all on nitrides, SiC and diamond, and their differences were worse than predicting none (1.04 against 0.54 J/m²). The dipole is unchecked. Where two metals' barriers were calculated to differ by 0.65 eV or more, the measured difference was typically a third of that, so a ranking of metals is the calculation's, and may not hold in real contacts. The 25 electron barriers that were calculated at 0.6 eV or less, with 1.5 eV or more for holes, were 0.5 eV too low on average. About a fifth of the library was added after this comparison: most of its magnets, ordered alloys and semimetals, every crystal of over 24 atoms, and those with Pr, Nd or a noble gas. Eleven electron barriers with those metals, seven of them Cr's, were then 0.77 eV off, or 0.43 without Cr on BN, which was 2.2 eV too low. Three more were stopped unfinished.", "properties": {"electron barrier": {"bar": "missed, with an error in a change of substrate of 0.63 eV, against a bar of 0.40 and 1.31 for predicting no change", "least_change_taken_as_resolved": "0.65 eV"}, "hole barrier": {"bar": "missed, with an error in a change of substrate of 0.80 eV, against a bar of 0.40 and 1.71 for predicting no change", "least_change_taken_as_resolved": "0.8 eV"}}, "failed": {"a barrier's change between two metals on one substrate": "an error of 0.44 eV, against a bar of 0.40 and 0.38 for predicting no change", "work of separation": "an error in a change of 1.04 J/m², against a bar of 0.45 and 0.54 for predicting no change"}}, "known_limit": "Against measurements of liquid metals on crystals with a gap, this method's works of separation did worse than predicting no change. They are those of ideal, clean faces, and can be many times the measured ones, above all on diamond, SiC and nitrides. Our DFT code often warns that a k-mesh, which is shifted off Γ, lacks the crystal's symmetry. For 107 bulk crystals with that warning, the HSE06 gaps were within 0.1 eV of VASP's. Its effect on the slabs is untested.", "warnings": ["Nothing tests how far the two crystals would react in time, or whether this interface could be grown. Other faces, endings or oxygen contents can give very different values."], "caution": "Some of these results are doubtful; see the notes after them.", "substrate": {"formula": "ZnTe", "space_group": "F-43m", "lattice_lengths_A": [6.085, 6.085, 6.085], "face": "(110)", "cells_in_the_ending": 1, "outer_planes_before_relaxing": "ZnTe, ZnTe at 2.2 Å", "on_the_relaxed_bare_face": "each element's outermost atom lies at a depth of 0.0 Å for Te and 0.7 Å for Zn", "hse06_gap_eV": 2.03, "r2scan_rvv10_gap_without_spin_orbit_coupling_eV": 1.83, "spin_orbit_coupling_included": true, "bare_ionisation_energy_eV": 5.37, "bare_electron_affinity_eV": 3.34}, "film": {"formula": "PtAl", "space_group": "P2_13", "lattice_lengths_A": [4.869, 4.869, 4.869], "face": "(110)", "cells_in_the_ending": 1, "outer_planes_before_relaxing": "Pt, PtAl at 0.7 Å, Al at 1.3 Å, Al at 1.7 Å", "on_the_relaxed_bare_face": "each element's outermost atom lies at a depth of 0.0 Å for Pt and 0.4 Å for Al", "note": "The lattice lengths are the unstrained crystal's, and the bare levels the strained film's.", "bare_work_function_eV": 4.91}, "fit": "3 cells of PtAl(110) on 4 of ZnTe(110), with [1-11] along [1-10], in 104.7 Å² and 168 atoms; the film is strained by +2.0% and +2.0% in the plane and −1.6% along its normal", "values": {"electron_barrier_eV": 1.18, "hole_barrier_eV": 0.85, "work_of_separation_J_per_m2": 1.23, "shortest_distance_across_A": 2.48, "interface_dipole_eV": 0.39}, "standard_errors": {}, "definitions": {"electron_barrier_eV": "The substrate's conduction edge less the Fermi level.", "hole_barrier_eV": "The Fermi level less the substrate's valence edge.", "work_of_separation_J_per_m2": "The energy to part the interface into two relaxed slabs, with the film still strained.", "shortest_distance_across_A": "The shortest distance between an atom of the substrate and one of the film.", "interface_dipole_eV": "How far joining raises the film's levels against the substrate's, from where a common vacuum level puts them."}, "search": ["the learned potential PET-MAD, with D3's dispersion, relaxed 48 placings of 3 pairs of endings, and has a work of separation of 1.34 J/m² for this one", "ZnTe ends, before relaxing and in one cell of its face, in ZnTe, ZnTe at 2.2 Å", "PtAl ends, before relaxing and in one cell of its face, in Pt, PtAl at 0.7 Å, Al at 1.3 Å, Al at 1.7 Å", "PtAl is chiral, and the search may have laid it in either hand"], "other_endings": ["in the same DFT with PtAl ending in Al, PtAl at 0.6 Å, Pt at 1.3 Å, Pt at 1.7 Å, which ranks 0.08 J/m² behind: electron barrier 1.30 eV, hole barrier 0.73 eV, dipole +0.13 eV and work of separation 1.08 J/m², with a bare work function of 4.77 eV for PtAl and Pt–Zn nearest across (its joined cell's furthest atom, of Zn, moved 2.23 Å; less sure, for a rearranged joined cell and the start of a reaction or of mixing)", "in the same DFT with PtAl ending in PtAl, Pt at 0.7 Å, Pt at 1.1 Å, PtAl at 1.7 Å, which ranks 0.12 J/m² behind: electron barrier 1.28 eV, hole barrier 0.76 eV, dipole +0.29 eV and work of separation 1.22 J/m², with a bare work function of 4.90 eV for PtAl and Pt–Zn nearest across (its joined cell's furthest atom, of Zn, moved 1.80 Å; less sure, for a rearranged joined cell and the start of a reaction or of mixing)"], "bonding": "shortest distance across 2.48 Å (Pt–Zn, the film's atom first); contacts within 1.17 times their covalent radii and 0.7 Å of both atoms' shortest: Pt–Zn 5.7 per nm² at 2.48–2.64 Å, Al–Zn 3.8 per nm² at 2.58–2.80 Å, Pt–Te 5.7 per nm² at 2.63–2.80 Å, Al–Te 2.9 per nm² at 2.70–2.88 Å", "structure": {"cell_A": [[8.606, 0.0, 0.0], [0.0, 12.171, 0.0], [0.0, 0.0, 44.8]], "symbols": "Zn Te Zn Te Zn Te Zn Te Zn Te Zn Te Zn Te Zn Te Zn Te Zn Te Zn Te Zn Te Zn Te Zn Te Zn Te Zn Te Zn Te Zn Te Zn Te Zn Te Zn Te Zn Te Zn Te Zn Te Zn Te Zn Te Zn Te Zn Te Zn Te Zn Te Zn Te Zn Te Zn Te Zn Te Zn Te Zn Te Pt Pt Al Al Al Pt Al Pt Pt Pt Al Al Al Pt Al Pt Pt Pt Al Al Al Pt Al Pt Pt Pt Al Al Al Pt Al Pt Pt Pt Al Al Al Pt Al Pt Pt Pt Al Al Al Pt Al Pt Pt Pt Al Al Al Pt Al Pt Pt Pt Al Al Al Pt Al Pt Pt Pt Al Al Al Pt Al Pt Pt Pt Al Al Al Pt Al Pt Pt Pt Al Al Al Pt Al Pt Pt Pt Al Al Al Pt Al Pt", "substrate_atoms": 72, "positions_from_the_learned_potential_A": [[8.6, 11.7, 7.25], [2.15, 4.4, 6.52], [2.15, 3.06, 8.78], [8.6, 1.53, 8.89], [0.0, 6.07, 11.04], [2.15, 4.55, 10.99], [2.15, 3.04, 13.16], [0.0, 1.52, 13.16], [0.0, 0.0, 15.31], [2.15, 4.56, 15.31], [2.15, 3.04, 17.46], [0.0, 1.52, 17.46], [0.05, 0.01, 19.62], [2.13, 4.53, 19.62], [2.21, 2.91, 21.68], [0.02, 1.5, 21.81], [7.95, 0.36, 24.15], [2.44, 4.41, 23.89], [8.6, 5.62, 7.25], [2.15, 10.49, 6.52], [2.15, 9.14, 8.78], [8.6, 7.61, 8.89], [0.0, 12.16, 11.04], [2.15, 10.63, 10.99], [2.15, 9.13, 13.16], [0.0, 7.61, 13.16], [0.0, 6.09, 15.31], [2.15, 10.65, 15.31], [2.15, 9.13, 17.46], [0.0, 7.61, 17.46], [0.02, 6.08, 19.58], [2.16, 10.62, 19.69], [2.09, 9.3, 22.02], [0.0, 7.65, 21.69], [7.49, 6.84, 23.86], [1.65, 10.91, 24.22], [4.3, 11.7, 7.25], [6.45, 4.4, 6.52], [6.45, 3.06, 8.78], [4.3, 1.53, 8.89], [4.3, 6.07, 11.04], [6.45, 4.55, 10.99], [6.45, 3.04, 13.16], [4.3, 1.52, 13.16], [4.3, 0.0, 15.31], [6.45, 4.56, 15.31], [6.45, 3.04, 17.46], [4.3, 1.52, 17.46], [4.3, 12.13, 19.55], [6.43, 4.65, 19.57], [6.58, 3.13, 21.66], [4.44, 1.57, 21.62], [5.18, 0.69, 23.92], [6.68, 4.35, 23.98], [4.3, 5.62, 7.25], [6.45, 10.49, 6.52], [6.45, 9.14, 8.78], [4.3, 7.61, 8.89], [4.3, 12.16, 11.04], [6.45, 10.63, 10.99], [6.45, 9.13, 13.16], [4.3, 7.61, 13.16], [4.3, 6.09, 15.31], [6.45, 10.65, 15.31], [6.45, 9.13, 17.46], [4.3, 7.61, 17.46], [4.23, 6.12, 19.65], [6.47, 10.69, 19.52], [6.32, 8.93, 21.4], [4.14, 7.56, 21.88], [4.78, 6.81, 24.41], [6.35, 10.4, 23.53], [3.38, 9.46, 38.28], [1.76, 7.18, 37.73], [4.37, 7.17, 37.87], [8.32, 8.82, 37.33], [8.38, 5.79, 37.01], [3.5, 11.56, 36.31], [2.57, 8.97, 36.08], [3.51, 6.52, 35.49], [0.6, 7.57, 35.14], [4.58, 9.22, 34.54], [1.49, 5.17, 34.55], [2.63, 10.87, 33.89], [2.6, 7.81, 33.44], [0.63, 9.44, 32.83], [8.35, 6.94, 32.82], [0.62, 4.51, 32.18], [3.51, 9.6, 31.78], [1.71, 7.18, 31.12], [4.39, 7.17, 31.14], [8.33, 8.83, 30.52], [8.34, 5.77, 30.09], [3.5, 11.5, 29.45], [2.64, 8.98, 29.46], [3.48, 6.53, 28.8], [0.68, 7.61, 28.47], [4.58, 9.2, 27.71], [1.46, 5.16, 27.79], [2.61, 10.76, 27.14], [2.68, 7.84, 26.67], [0.73, 9.37, 26.21], [8.28, 6.99, 26.26], [0.4, 4.62, 25.54], [6.25, 5.41, 38.28], [4.63, 3.12, 37.73], [7.24, 3.11, 37.87], [2.59, 4.76, 37.33], [2.64, 1.74, 37.01], [6.37, 7.5, 36.31], [5.44, 4.91, 36.08], [6.38, 2.46, 35.49], [3.47, 3.52, 35.14], [7.45, 5.16, 34.54], [4.36, 1.11, 34.55], [5.5, 6.81, 33.89], [5.47, 3.75, 33.44], [3.49, 5.38, 32.83], [2.61, 2.89, 32.82], [3.48, 0.46, 32.18], [6.38, 5.54, 31.78], [4.58, 3.12, 31.12], [7.26, 3.11, 31.14], [2.6, 4.75, 30.49], [2.61, 1.74, 30.07], [6.36, 7.41, 29.45], [5.46, 4.91, 29.43], [6.35, 2.48, 28.76], [3.51, 3.52, 28.35], [7.39, 5.12, 27.75], [4.38, 1.14, 27.77], [5.49, 6.77, 27.06], [5.54, 3.75, 26.56], [3.52, 5.44, 26.14], [2.46, 2.85, 26.1], [3.4, 0.39, 25.63], [0.51, 1.35, 38.28], [7.5, 11.24, 37.73], [1.5, 11.23, 37.87], [5.45, 0.7, 37.33], [5.51, 9.85, 37.01], [0.64, 3.44, 36.31], [8.31, 0.85, 36.08], [0.64, 10.57, 35.49], [6.34, 11.63, 35.14], [1.72, 1.1, 34.54], [7.23, 9.23, 34.55], [8.37, 2.75, 33.89], [8.34, 11.87, 33.44], [6.36, 1.33, 32.83], [5.48, 11.0, 32.82], [6.35, 8.57, 32.18], [0.64, 1.48, 31.78], [7.45, 11.24, 31.12], [1.52, 11.22, 31.14], [5.46, 0.72, 30.5], [5.47, 9.82, 30.09], [0.61, 3.36, 29.45], [8.31, 0.88, 29.45], [0.63, 10.62, 28.85], [6.37, 11.6, 28.45], [1.62, 1.11, 27.73], [7.26, 9.24, 27.8], [8.29, 2.66, 26.99], [8.35, 11.87, 26.77], [6.41, 1.19, 26.09], [5.34, 10.96, 26.1], [6.44, 8.52, 25.49]], "relaxed_positions_A": [[8.6, 11.7, 7.25], [2.15, 4.4, 6.52], [2.15, 3.06, 8.78], [8.6, 1.53, 8.89], [0.0, 6.07, 11.04], [2.15, 4.55, 10.99], [2.15, 3.04, 13.16], [0.0, 1.52, 13.16], [0.0, 0.0, 15.31], [2.15, 4.56, 15.31], [2.15, 3.04, 17.46], [0.0, 1.52, 17.46], [0.04, -0.0, 19.63], [2.13, 4.51, 19.62], [2.2, 2.86, 21.67], [-0.0, 1.49, 21.81], [7.98, 0.35, 24.17], [2.51, 4.35, 23.9], [8.6, 5.62, 7.25], [2.15, 10.49, 6.52], [2.15, 9.14, 8.78], [8.6, 7.61, 8.89], [0.0, 12.16, 11.04], [2.15, 10.63, 10.99], [2.15, 9.13, 13.16], [0.0, 7.61, 13.16], [0.0, 6.09, 15.31], [2.15, 10.65, 15.31], [2.15, 9.13, 17.46], [0.0, 7.61, 17.46], [0.01, 6.06, 19.59], [2.16, 10.62, 19.68], [2.07, 9.29, 22.0], [-0.02, 7.61, 21.7], [7.37, 6.9, 23.87], [1.69, 10.88, 24.2], [4.3, 11.7, 7.25], [6.45, 4.4, 6.52], [6.45, 3.06, 8.78], [4.3, 1.53, 8.89], [4.3, 6.07, 11.04], [6.45, 4.55, 10.99], [6.45, 3.04, 13.16], [4.3, 1.52, 13.16], [4.3, 0.0, 15.31], [6.45, 4.56, 15.31], [6.45, 3.04, 17.46], [4.3, 1.52, 17.46], [4.3, 12.14, 19.58], [6.43, 4.63, 19.58], [6.57, 3.13, 21.7], [4.44, 1.54, 21.68], [5.2, 0.55, 23.95], [6.76, 4.33, 24.05], [4.3, 5.62, 7.25], [6.45, 10.49, 6.52], [6.45, 9.14, 8.78], [4.3, 7.61, 8.89], [4.3, 12.16, 11.04], [6.45, 10.63, 10.99], [6.45, 9.13, 13.16], [4.3, 7.61, 13.16], [4.3, 6.09, 15.31], [6.45, 10.65, 15.31], [6.45, 9.13, 17.46], [4.3, 7.61, 17.46], [4.22, 6.1, 19.64], [6.46, 10.69, 19.51], [6.31, 8.89, 21.37], [4.11, 7.54, 21.86], [4.74, 6.89, 24.43], [6.4, 10.37, 23.5], [3.39, 9.48, 38.29], [1.77, 7.2, 37.75], [4.38, 7.19, 37.89], [8.33, 8.84, 37.34], [8.39, 5.81, 37.03], [3.51, 11.57, 36.33], [2.58, 8.98, 36.1], [3.52, 6.53, 35.51], [0.61, 7.59, 35.15], [4.59, 9.23, 34.56], [1.5, 5.19, 34.56], [2.64, 10.89, 33.9], [2.61, 7.83, 33.45], [0.63, 9.46, 32.85], [8.36, 6.96, 32.83], [0.62, 4.53, 32.2], [3.52, 9.61, 31.79], [1.72, 7.2, 31.13], [4.4, 7.19, 31.16], [8.32, 8.84, 30.54], [8.34, 5.8, 30.1], [3.5, 11.54, 29.48], [2.64, 8.99, 29.47], [3.49, 6.54, 28.83], [0.68, 7.63, 28.48], [4.55, 9.23, 27.73], [1.48, 5.17, 27.83], [2.59, 10.79, 27.18], [2.68, 7.86, 26.7], [0.74, 9.38, 26.21], [8.27, 6.99, 26.28], [0.47, 4.62, 25.55], [6.26, 5.43, 38.29], [4.64, 3.14, 37.75], [7.24, 3.13, 37.89], [2.59, 4.78, 37.34], [2.65, 1.76, 37.03], [6.38, 7.52, 36.33], [5.45, 4.93, 36.1], [6.38, 2.48, 35.51], [3.48, 3.53, 35.15], [7.46, 5.18, 34.56], [4.37, 1.13, 34.56], [5.51, 6.83, 33.9], [5.48, 3.77, 33.45], [3.5, 5.4, 32.85], [2.62, 2.91, 32.83], [3.49, 0.48, 32.2], [6.38, 5.56, 31.79], [4.59, 3.14, 31.13], [7.26, 3.13, 31.16], [2.6, 4.77, 30.51], [2.6, 1.76, 30.09], [6.36, 7.44, 29.48], [5.48, 4.92, 29.45], [6.35, 2.49, 28.79], [3.54, 3.55, 28.38], [7.41, 5.14, 27.76], [4.39, 1.16, 27.78], [5.5, 6.79, 27.09], [5.54, 3.8, 26.6], [3.51, 5.46, 26.16], [2.46, 2.86, 26.16], [3.4, 0.39, 25.64], [0.52, 1.37, 38.29], [7.51, 11.26, 37.75], [1.51, 11.25, 37.89], [5.46, 0.72, 37.34], [5.52, 9.87, 37.03], [0.64, 3.46, 36.33], [8.32, 0.87, 36.1], [0.65, 10.59, 35.51], [6.35, 11.65, 35.15], [1.72, 1.12, 34.56], [7.24, 9.24, 34.56], [8.38, 2.77, 33.9], [8.35, 11.88, 33.45], [6.37, 1.35, 32.85], [5.49, 11.02, 32.83], [6.36, 8.59, 32.2], [0.65, 1.5, 31.79], [7.46, 11.25, 31.13], [1.53, 11.24, 31.16], [5.47, 0.75, 30.52], [5.47, 9.85, 30.1], [0.63, 3.37, 29.49], [8.32, 0.89, 29.46], [0.61, 10.62, 28.86], [6.37, 11.63, 28.47], [1.63, 1.13, 27.74], [7.25, 9.26, 27.82], [8.3, 2.7, 27.05], [8.35, 11.9, 26.78], [6.42, 1.21, 26.13], [5.37, 10.96, 26.12], [6.4, 8.54, 25.54]], "largest_force_eV_per_A": 0.025}, "notes_on_the_results": {"warnings": ["The joined cell has rearranged, moving an atom of Zn in ZnTe by 1.5 Å, and another search could end elsewhere.", "The crystals have begun to react or mix, and the values include that. These atoms have lost at least half of their shortest bonds to their own crystal, and are bonded to the other: 1 Te of ZnTe (from Zn to Pt)."]}, "run_times": ["structure search with the learned potential PET-MAD and D3 (168 atoms): 262 s on 16 vCPUs (AMD EPYC).", "r²SCAN+rVV10 potentials and edges of a bulk crystal in our DFT code (2 atoms): 4 s on 16 vCPUs (AMD EPYC).", "HSE06 band edges of a bulk crystal in our DFT code (2 atoms): 26 s on 16 vCPUs (Intel Xeon).", "r²SCAN+rVV10 relaxation of a slab in our DFT code, 7 runs (72 to 168 atoms): 38 to 1,031 s each on 16 vCPUs (Intel Xeon).", "r²SCAN+rVV10 single point of a slab in our DFT code, 3 runs (168 atoms): 316 to 379 s each on 60 vCPUs (AMD EPYC, Intel Xeon).", "r²SCAN+rVV10 single point of a slab in our DFT code, 4 runs (72 to 96 atoms): 85 to 163 s each on 16 vCPUs (Intel Xeon)."]}